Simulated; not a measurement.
{"formula": "Ba2CmSbO6", "space_group": "R-3", "property": "effective masses", "method": {"name": "r²SCAN without spin–orbit coupling or phonons, as the bare bands' conductivity masses, averaged over each edge's carriers at 300 K", "program": "The DFT code and BoltzTraP2 26.3.1", "known_error": "We have no test on magnets or on f bands, whose masses depend strongly on the functional."}, "notes": ["A carrier's mass is the harmonic mean over directions.", "The distance to the next band is the least at one k-point, among the states within 0.1 eV of the edge.", "The masses are averaged over magnetic domains.", "The moments are held in their order, which a real crystal may have lost at 300 K. Another order, even of nearly the same energy, can halve or double a heavy mass.", "In reality an actinide's 5f bands are much changed by spin–orbit coupling and by correlation, which are left out, so the figures for any edge that is made of them are only a rough guide.", "The remaining notes are on the crystal's structure and ground state.", "Nearly all the compounds of Cm from which the hull is built are copies of like elements' compounds, so a missing competing phase is likelier than usual.", "The gap in r²SCAN is typically 20 to 30% too narrow, by our tests.", "With spin–orbit coupling a gap in r²SCAN is usually too narrow, so it needn't be nearer the real one than the gap without.", "r²SCAN can choose the wrong magnetic order, or give one to a crystal that really has none."], "values": {"electron_mass_mₑ": 0.44, "electron_density_of_states_mass_mₑ": 0.42, "effective_density_of_conduction_states_at_300_K_per_cm3": 6.9e+18, "distance_to_the_next_conduction_band_of_its_spin_eV": 0.5, "hole_mass_mₑ": 1.6, "hole_masses_by_direction_mₑ": {"in the ab plane": 1.8, "along c": 1.4}, "hole_density_of_states_mass_mₑ": 3.3, "effective_density_of_valence_states_at_300_K_per_cm3": 1.5e+20, "distance_to_the_next_valence_band_of_its_spin_eV": 0.16}, "structure": {"cell": {"a": 6.063, "c": 14.759}, "sites": [["Ba", "6c", 0, 0, 0.2507], ["Cm", "3a", 0, 0, 0], ["Sb", "3b", 0, 0, 0.5], ["O", "18f", 0.0254, 0.4751, 0.2446]], "relaxed_in": "r²SCAN", "starting_structure": "a guess, made by putting other elements into another crystal's structure, with its cell estimated from like compounds, by learned potentials and a fit to DFT's volumes"}, "ground_state": {"method": "r²SCAN", "program": "dft", "energy_above_hull_meV_per_atom": 0, "magnetic_order": "antiferromagnetic"}, "notes_on_the_results": {"notes": ["The magnetic cell is twice as large as the crystal's primitive cell. That folds the bands, so the next band can be the same one, brought from another wavevector."]}, "run_times": {"this_property": ["r²SCAN single point with band energies, 5 runs (20 atoms, 108 k-points, spin-polarised): from 55 s to 3.4 min (both of those: bands at 320 k-points) on 16 vCPUs, summing to 9.3 min.", "BoltzTraP2, band interpolation and Boltzmann transport (20 atoms, 8 bands, 612 irreducible k-points): 6 s on 4 vCPUs (AMD EPYC).", "Together these used 2.5 vCPU-hours."]}}